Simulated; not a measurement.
{"series": "Wet etching by H₂F₃⁻, with 3 further water molecules: Si–OSiH₃, with OSiH₃ or CH₃ on the centre", "what_changes": "the number of CH₃ groups on the centre", "about": "These values are gathered from the members' own records, and the series may have further members that aren't given here. A pair of members is compared in the methods that have both. The methods disagree on it if two put it in opposite orders, each by more than any stated margin, and it's otherwise too close to tell if one is within that margin. Signs are counted likewise. A percentage is null where the mean size is within the margin. Agreement between methods doesn't show that they're right.", "quantities": [{"quantity": "the free-energy barrier at 25 °C, in kJ/mol, as the largest rise from the separate reactants, their complex or an intermediate", "methods_and_checks": ["Each cluster is a free molecule, whose name gives the bond that breaks after a dash, or as atoms 1 and 2 of its SMILES, and one step's rate isn't a film's etch rate. The functionals' values are def2-TZVPD single points by PySCF 2.15.1, in SMD water unless another continuum is named, on B3LYP-D4's structures, which a learned potential proposed, and with B3LYP-D4's vibrations. Any CCSD(T) is Psi4 1.11's DLPNO, with MP2's correction to the basis limit and ωB97M-V's solvation. The separate reactants are the cluster alone, and the etchant with its waters, each at 1 mol/L but for water, which is pure. Every method's barrier is along the path whose top is the lowest found by ωB97M-V, though it may start from a minimum beside that path, and every method's highest free energy is on that same path, which needn't be the lowest by the other methods. These calculations missed their check against measurements. ωB97M-V's barriers are 13 kJ/mol (17%) off on average for molecules in water, and order 49 of 53 clearly different pairs rightly, but its differences are about as far off as the measured ones are large. Against films' etch rates it's 27 kJ/mol (30%) off for Si, Ge and their compounds, and 44 (54%) too low for metals' oxides. It orders only 24 of 35 clear pairs of films rightly, and wrongly makes nitride faster than silica in dilute HF, and Ge slower than Si in H₂O₂."], "members": [{"member": "Si(OSiH₃)₃–OSiH₃", "note": "Associative.", "ωB97M-V": 51.3, "PBE0-D3(BJ)": 61.8, "r²SCAN-D4": 51.7, "LC-ωPBE-D3(BJ)": 62.0, "ωB97M-V in C-PCM": 63.9}, {"member": "Si(OSiH₃)₂(CH₃)–OSiH₃", "note": "Associative.", "ωB97M-V": 65.4, "PBE0-D3(BJ)": 76.1, "r²SCAN-D4": 59.1, "LC-ωPBE-D3(BJ)": 78.1, "ωB97M-V in C-PCM": 74.9}, {"member": "Si(OSiH₃)(CH₃)₂–OSiH₃", "note": "Associative. Its record lists a doubt.", "ωB97M-V": 67.8, "PBE0-D3(BJ)": 82.9, "r²SCAN-D4": 72.4, "LC-ωPBE-D3(BJ)": 78.2, "ωB97M-V in C-PCM": 84.6}, {"member": "Si(CH₃)₃–OSiH₃", "note": "Direct.", "ωB97M-V": 76.0, "PBE0-D3(BJ)": 89.5, "r²SCAN-D4": 80.4, "LC-ωPBE-D3(BJ)": 85.5, "ωB97M-V in C-PCM": 93.4}], "agreement": {"margin": 4.0, "all methods": {"on_each_member's_sign": {"agree": 4, "disagree": 0}, "on_each_pair's_order": {"agree": 5, "disagree": 0, "too_close_to_tell": 1}}, "PBE0-D3(BJ) against ωB97M-V": {"on_each_member's_sign": {"agree": 4, "disagree": 0}, "on_each_pair's_order": {"agree": 5, "disagree": 0, "too_close_to_tell": 1}, "mean_difference": 12.4, "mean_absolute_difference_as_percent_of_the_mean_size": 19.1, "mean_absolute_difference_in_changes_between_members_as_percent_of_their_mean_size": 21.7}, "r²SCAN-D4 against ωB97M-V": {"on_each_member's_sign": {"agree": 4, "disagree": 0}, "on_each_pair's_order": {"agree": 5, "disagree": 0, "too_close_to_tell": 1}, "mean_difference": 0.775, "mean_absolute_difference_as_percent_of_the_mean_size": 6.0, "mean_absolute_difference_in_changes_between_members_as_percent_of_their_mean_size": 48.0}, "LC-ωPBE-D3(BJ) against ωB97M-V": {"on_each_member's_sign": {"agree": 4, "disagree": 0}, "on_each_pair's_order": {"agree": 5, "disagree": 0, "too_close_to_tell": 1}, "mean_difference": 10.8, "mean_absolute_difference_as_percent_of_the_mean_size": 16.6, "mean_absolute_difference_in_changes_between_members_as_percent_of_their_mean_size": 12.9}, "ωB97M-V in C-PCM against ωB97M-V": {"on_each_member's_sign": {"agree": 4, "disagree": 0}, "on_each_pair's_order": {"agree": 5, "disagree": 0, "too_close_to_tell": 1}, "mean_difference": 14.1, "mean_absolute_difference_as_percent_of_the_mean_size": 21.6, "mean_absolute_difference_in_changes_between_members_as_percent_of_their_mean_size": 36.5}}}, {"quantity": "the path's highest free energy above the separate reactants at 25 °C, in kJ/mol", "methods_and_checks": ["Each cluster is a free molecule, whose name gives the bond that breaks after a dash, or as atoms 1 and 2 of its SMILES, and one step's rate isn't a film's etch rate. The functionals' values are def2-TZVPD single points by PySCF 2.15.1, in SMD water unless another continuum is named, on B3LYP-D4's structures, which a learned potential proposed, and with B3LYP-D4's vibrations. Any CCSD(T) is Psi4 1.11's DLPNO, with MP2's correction to the basis limit and ωB97M-V's solvation. The separate reactants are the cluster alone, and the etchant with its waters, each at 1 mol/L but for water, which is pure. Every method's barrier is along the path whose top is the lowest found by ωB97M-V, though it may start from a minimum beside that path, and every method's highest free energy is on that same path, which needn't be the lowest by the other methods. These calculations missed their check against measurements. ωB97M-V's barriers are 13 kJ/mol (17%) off on average for molecules in water, and order 49 of 53 clearly different pairs rightly, but its differences are about as far off as the measured ones are large. Against films' etch rates it's 27 kJ/mol (30%) off for Si, Ge and their compounds, and 44 (54%) too low for metals' oxides. It orders only 24 of 35 clear pairs of films rightly, and wrongly makes nitride faster than silica in dilute HF, and Ge slower than Si in H₂O₂."], "members": [{"member": "Si(OSiH₃)₃–OSiH₃", "ωB97M-V": 51.3, "PBE0-D3(BJ)": 61.8, "r²SCAN-D4": 51.7, "LC-ωPBE-D3(BJ)": 62.0, "ωB97M-V in C-PCM": 63.9}, {"member": "Si(OSiH₃)₂(CH₃)–OSiH₃", "ωB97M-V": 65.4, "PBE0-D3(BJ)": 76.1, "r²SCAN-D4": 59.1, "LC-ωPBE-D3(BJ)": 78.1, "ωB97M-V in C-PCM": 74.9}, {"member": "Si(OSiH₃)(CH₃)₂–OSiH₃", "ωB97M-V": 67.8, "PBE0-D3(BJ)": 82.9, "r²SCAN-D4": 72.4, "LC-ωPBE-D3(BJ)": 78.2, "ωB97M-V in C-PCM": 84.6}, {"member": "Si(CH₃)₃–OSiH₃", "ωB97M-V": 76.0, "PBE0-D3(BJ)": 89.5, "r²SCAN-D4": 80.4, "LC-ωPBE-D3(BJ)": 85.5, "ωB97M-V in C-PCM": 93.4}], "agreement": {"margin": 4.0, "all methods": {"on_each_member's_sign": {"agree": 4, "disagree": 0}, "on_each_pair's_order": {"agree": 5, "disagree": 0, "too_close_to_tell": 1}}, "PBE0-D3(BJ) against ωB97M-V": {"on_each_member's_sign": {"agree": 4, "disagree": 0}, "on_each_pair's_order": {"agree": 5, "disagree": 0, "too_close_to_tell": 1}, "mean_difference": 12.4, "mean_absolute_difference_as_percent_of_the_mean_size": 19.1, "mean_absolute_difference_in_changes_between_members_as_percent_of_their_mean_size": 21.7}, "r²SCAN-D4 against ωB97M-V": {"on_each_member's_sign": {"agree": 4, "disagree": 0}, "on_each_pair's_order": {"agree": 5, "disagree": 0, "too_close_to_tell": 1}, "mean_difference": 0.775, "mean_absolute_difference_as_percent_of_the_mean_size": 6.0, "mean_absolute_difference_in_changes_between_members_as_percent_of_their_mean_size": 48.0}, "LC-ωPBE-D3(BJ) against ωB97M-V": {"on_each_member's_sign": {"agree": 4, "disagree": 0}, "on_each_pair's_order": {"agree": 5, "disagree": 0, "too_close_to_tell": 1}, "mean_difference": 10.8, "mean_absolute_difference_as_percent_of_the_mean_size": 16.6, "mean_absolute_difference_in_changes_between_members_as_percent_of_their_mean_size": 12.9}, "ωB97M-V in C-PCM against ωB97M-V": {"on_each_member's_sign": {"agree": 4, "disagree": 0}, "on_each_pair's_order": {"agree": 5, "disagree": 0, "too_close_to_tell": 1}, "mean_difference": 14.1, "mean_absolute_difference_as_percent_of_the_mean_size": 21.6, "mean_absolute_difference_in_changes_between_members_as_percent_of_their_mean_size": 36.5}}}]}